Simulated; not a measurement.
{"series": "Adsorption of the dimethylaminosilanes on Si(111), with one H on each top Si atom, beyond DFT", "what_changes": "the number of amino groups", "about": "These values are gathered from the members' own records, and the series may have further members that aren't given here. A pair of members is compared in the methods that have both. The methods disagree on it if two put it in opposite orders, each by more than any stated margin, and it's otherwise too close to tell if one is within that margin. Signs are counted likewise. A percentage is null where the mean size is within the margin. Agreement between methods doesn't show that they're right.", "quantities": [{"quantity": "adsorption energy, in eV", "methods_and_checks": ["Plane-wave PAW DFT, with one adsorbate in a periodic slab's cell. A learned potential proposed the poses, r²SCAN+rVV10 relaxed the best, and the other functionals took its lowest structure, which they relaxed again on metals and left as it was elsewhere, so another form may be lower in them. Each value is for the lowest structure found in which the adsorbate stays whole, counted from the clean slab and the free adsorbate, and is negative for binding. A member that reacted in every start, or in effect in its lowest structure, is missing. Reactions weren't searched for and no barrier was calculated, so a member with no remark on a lower product may be only metastable too. Members can also differ in their cell, as each one's coverage shows, and unlike surfaces in their slab's thickness and in how fully they're ended. The methods beyond DFT are single points on r²SCAN+rVV10's structures. The RPA takes the whole slab and PBEsol's orbitals, and rSE adds renormalised single excitations. A CCSD(T)-corrected value is RPA+rSE's on the slab, or failing that r²SCAN+rVV10's, plus CCSD(T)'s difference from it on a capped cluster."], "members": [{"member": "SiH4", "note": "0.9 per nm²; no bond to the surface; in r²SCAN+rVV10 its class is unchecked against measurements; in CCSD(T) its class is unchecked against measurements", "CCSD(T)-corrected": -0.14, "RPA+rSE": -0.13, "RPA": -0.1, "r²SCAN+rVV10": -0.12, "rev-vdW-DF2": -0.14, "RPBE-D3": -0.14, "HSE06-D3": -0.21, "ωB97M-V": -0.17}, {"member": "SiH3(NMe2)", "note": "0.9 per nm²; no bond to the surface; in r²SCAN+rVV10 its class is unchecked against measurements; in CCSD(T) its class is unchecked against measurements", "CCSD(T)-corrected": -0.29, "RPA+rSE": -0.29, "RPA": -0.22, "r²SCAN+rVV10": -0.28, "rev-vdW-DF2": -0.32, "RPBE-D3": -0.31, "HSE06-D3": -0.41, "ωB97M-V": -0.37}], "agreement": {"margin": 0.05, "all methods": {"on_each_member's_sign": {"agree": 2, "disagree": 0}, "on_each_pair's_order": {"agree": 1, "disagree": 0}}, "RPA+rSE against CCSD(T)-corrected": {"on_each_member's_sign": {"agree": 2, "disagree": 0}, "on_each_pair's_order": {"agree": 1, "disagree": 0}, "mean_difference": 0.005, "mean_absolute_difference_as_percent_of_the_mean_size": 2.3, "mean_absolute_difference_in_changes_between_members_as_percent_of_their_mean_size": 6.7}, "RPA against CCSD(T)-corrected": {"on_each_member's_sign": {"agree": 2, "disagree": 0}, "on_each_pair's_order": {"agree": 1, "disagree": 0}, "mean_difference": 0.055, "mean_absolute_difference_as_percent_of_the_mean_size": 25.6, "mean_absolute_difference_in_changes_between_members_as_percent_of_their_mean_size": 20.0}, "r²SCAN+rVV10 against CCSD(T)-corrected": {"on_each_member's_sign": {"agree": 2, "disagree": 0}, "on_each_pair's_order": {"agree": 1, "disagree": 0}, "mean_difference": 0.015, "mean_absolute_difference_as_percent_of_the_mean_size": 7.0, "mean_absolute_difference_in_changes_between_members_as_percent_of_their_mean_size": 6.7}, "rev-vdW-DF2 against CCSD(T)-corrected": {"on_each_member's_sign": {"agree": 2, "disagree": 0}, "on_each_pair's_order": {"agree": 1, "disagree": 0}, "mean_difference": -0.015, "mean_absolute_difference_as_percent_of_the_mean_size": 7.0, "mean_absolute_difference_in_changes_between_members_as_percent_of_their_mean_size": 20.0}, "RPBE-D3 against CCSD(T)-corrected": {"on_each_member's_sign": {"agree": 2, "disagree": 0}, "on_each_pair's_order": {"agree": 1, "disagree": 0}, "mean_difference": -0.01, "mean_absolute_difference_as_percent_of_the_mean_size": 4.7, "mean_absolute_difference_in_changes_between_members_as_percent_of_their_mean_size": 13.3}, "HSE06-D3 against CCSD(T)-corrected": {"on_each_member's_sign": {"agree": 2, "disagree": 0}, "on_each_pair's_order": {"agree": 1, "disagree": 0}, "mean_difference": -0.095, "mean_absolute_difference_as_percent_of_the_mean_size": 44.2, "mean_absolute_difference_in_changes_between_members_as_percent_of_their_mean_size": 33.3}, "ωB97M-V against CCSD(T)-corrected": {"on_each_member's_sign": {"agree": 2, "disagree": 0}, "on_each_pair's_order": {"agree": 1, "disagree": 0}, "mean_difference": -0.055, "mean_absolute_difference_as_percent_of_the_mean_size": 25.6, "mean_absolute_difference_in_changes_between_members_as_percent_of_their_mean_size": 33.3}}}]}